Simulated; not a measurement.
{"series": "added HCl, on a rearranged form of amorphous Ta₂O₅ with OH", "what_changes": "the coverage", "about": "These values are gathered from the members' own records, and the series may have further members that aren't given here. A pair of members is compared in the methods that have both. The methods disagree on it if two put it in opposite orders, each by more than any stated margin, and it's otherwise too close to tell if one is within that margin. Signs are counted likewise. A percentage is null where the mean size is within the margin. Agreement between methods doesn't show that they're right.", "quantities": [{"quantity": "the mean energy of HCl(g) → HCl(surface, split or whole), in eV", "methods_and_checks": ["r²SCAN+rVV10, on the lowest structures that a search on learned potentials and DFT's relaxations found. A mean or a change counts from the starting surface. RPBE, rev-vdW-DF2 and HSE06 are single points on the r²SCAN+rVV10 structures and lattice, and of those only rev-vdW-DF2 has dispersion. The cell keeps the untreated lattice, so a modified layer can be strained. Energies have no zero-point, thermal or spin–orbit terms, and none is a barrier. These values haven't been checked against measurements. The starting surface is a rearranged form, which a search with nothing added found below the surface as it was first made."], "members": [{"member": "0.8 per nm²", "note": "The added atoms lie on the surface, and break none of its back bonds. Still whole: 0 of the 1 HCl. Formed, and still on the surface: 1 H₂O (1 bonded to an atom of the surface).", "r²SCAN+rVV10": -1.17, "RPBE": -0.6, "rev-vdW-DF2": -1.01, "HSE06": -0.92}, {"member": "1.6 per nm²", "note": "The added atoms lie on the surface, and break none of its back bonds. Still whole: 0 of the 2 HCl. Formed, and still on the surface: 2 H₂O (1 bonded to an atom of the surface).", "r²SCAN+rVV10": -1.09, "RPBE": -0.62, "rev-vdW-DF2": -0.98, "HSE06": -0.89}, {"member": "3.1 per nm²", "note": "Back bonds broken in the cell: 4. Added atoms that lie beneath a neighbour, other than H on N, O or a halogen: 0. Atoms other than H, N, O, S and halogens that lie over 1.2 Å from the starting places that they best match: 1 Ta (up to 2.4 Å; 1 lifted by over 1.5 Å, and at most 1.7). Still whole: 0 of the 4 HCl. New bonds among the surface's own atoms: 3 Ta–O. These changes count from the rearranged start. Of the back bonds of the surface as it was first made it breaks fewer (none), so some may only undo that rearrangement. New bonds to the starting surface's terminal groups aren't counted, though those can take part. Formed, and still on the surface: 3 H₂O (1 bonded to an atom of the surface).", "r²SCAN+rVV10": -1.07, "RPBE": -0.66, "rev-vdW-DF2": -0.97, "HSE06": -0.92}, {"member": "4.7 per nm²", "note": "Back bonds broken in the cell: 4. Added atoms that lie beneath a neighbour, other than H on N, O or a halogen: 0. Atoms other than H, N, O, S and halogens that lie over 1.2 Å from the starting places that they best match: 1 Ta (up to 2.4 Å; 1 lifted by over 1.5 Å, and at most 1.7). Still whole: 0 of the 6 HCl. New bonds among the surface's own atoms: 2 Ta–O. These changes count from the rearranged start. Of the back bonds of the surface as it was first made it breaks fewer (2), so some may only undo that rearrangement. New bonds to the starting surface's terminal groups aren't counted, though those can take part. Formed, and still on the surface: 4 H₂O (2 bonded to an atom of the surface).", "r²SCAN+rVV10": -0.96, "RPBE": -0.4, "rev-vdW-DF2": -0.84, "HSE06": -0.72}, {"member": "6.3 per nm²", "note": "Back bonds broken in the cell: 4. Added atoms that lie beneath a neighbour, other than H on N, O or a halogen: 0. Atoms other than H, N, O, S and halogens that lie over 1.2 Å from the starting places that they best match: 3 Ta (up to 2.6 Å; 1 lifted by over 1.5 Å, and at most 1.8). Still whole: 0 of the 8 HCl. New bonds among the surface's own atoms: 2 Ta–O. These changes count from the rearranged start. Of the back bonds of the surface as it was first made it breaks fewer (2), so some may only undo that rearrangement. New bonds to the starting surface's terminal groups aren't counted, though those can take part. Formed, and still on the surface: 3 H₂O (2 bonded to an atom of the surface) and 1 H₃O⁺.", "r²SCAN+rVV10": -0.87, "RPBE": -0.38, "rev-vdW-DF2": -0.78, "HSE06": -0.65}], "agreement": {"margin": 0.03, "all methods": {"on_each_member's_sign": {"agree": 5, "disagree": 0}, "on_each_pair's_order": {"agree": 6, "disagree": 1, "too_close_to_tell": 3}}, "RPBE against r²SCAN+rVV10": {"on_each_member's_sign": {"agree": 5, "disagree": 0}, "on_each_pair's_order": {"agree": 6, "disagree": 1, "too_close_to_tell": 3}, "mean_difference": 0.5, "mean_absolute_difference_as_percent_of_the_mean_size": 48.4, "mean_absolute_difference_in_changes_between_members_as_percent_of_their_mean_size": 56.2}, "rev-vdW-DF2 against r²SCAN+rVV10": {"on_each_member's_sign": {"agree": 5, "disagree": 0}, "on_each_pair's_order": {"agree": 8, "disagree": 0, "too_close_to_tell": 2}, "mean_difference": 0.116, "mean_absolute_difference_as_percent_of_the_mean_size": 11.2, "mean_absolute_difference_in_changes_between_members_as_percent_of_their_mean_size": 21.9}, "HSE06 against r²SCAN+rVV10": {"on_each_member's_sign": {"agree": 5, "disagree": 0}, "on_each_pair's_order": {"agree": 7, "disagree": 0, "too_close_to_tell": 3}, "mean_difference": 0.212, "mean_absolute_difference_as_percent_of_the_mean_size": 20.5, "mean_absolute_difference_in_changes_between_members_as_percent_of_their_mean_size": 32.9}}}, {"quantity": "the rise of the vacuum level over the slab's inside, in eV", "methods_and_checks": [{"for": ["0.8 per nm²", "1.6 per nm²"], "about": "r²SCAN+rVV10, on the lowest structures that a search on learned potentials and DFT's relaxations found. A mean or a change counts from the starting surface. RPBE, rev-vdW-DF2 and HSE06 are single points on the r²SCAN+rVV10 structures and lattice, and of those only rev-vdW-DF2 has dispersion. The cell keeps the untreated lattice, so a modified layer can be strained. Energies have no zero-point, thermal or spin–orbit terms, and none is a barrier. These values haven't been checked against measurements. The starting surface is a rearranged form, which a search with nothing added found below the surface as it was first made."}, {"for": ["3.1 per nm²", "4.7 per nm²", "6.3 per nm²"], "about": "r²SCAN+rVV10, on the lowest structures that a search on learned potentials and DFT's relaxations found. A mean or a change counts from the starting surface. RPBE, rev-vdW-DF2 and HSE06 are single points on the r²SCAN+rVV10 structures and lattice, and of those only rev-vdW-DF2 has dispersion. The cell keeps the untreated lattice, so a modified layer can be strained. Energies have no zero-point, thermal or spin–orbit terms, and none is a barrier. These values haven't been checked against measurements. The starting surface is a rearranged form, which a search with nothing added found below the surface as it was first made. A rebuilt layer's shift of levels depends on the structure that its search ended in, which all the methods share. In 76 such layers a second search moved it by a mean 22% (0.24 eV) in r²SCAN+rVV10, and by up to 2 eV, with a change of sign. It moved 78 plain overlayers' shifts by a mean 4%, and seven of those by 0.05 to 0.5 eV."}], "members": [{"member": "0.8 per nm²", "r²SCAN+rVV10": 0.15, "RPBE": 0.17, "rev-vdW-DF2": 0.15, "HSE06": 0.14}, {"member": "1.6 per nm²", "r²SCAN+rVV10": 0.56, "RPBE": 0.58, "rev-vdW-DF2": 0.55, "HSE06": 0.54}, {"member": "3.1 per nm²", "r²SCAN+rVV10": 0.55, "RPBE": 0.59, "rev-vdW-DF2": 0.54, "HSE06": 0.5}, {"member": "4.7 per nm²", "r²SCAN+rVV10": 0.29, "RPBE": 0.35, "rev-vdW-DF2": 0.28, "HSE06": 0.21}, {"member": "6.3 per nm²", "r²SCAN+rVV10": 0.32, "RPBE": 0.38, "rev-vdW-DF2": 0.33, "HSE06": 0.25}], "agreement": {"margin": 0.03, "all methods": {"on_each_member's_sign": {"agree": 5, "disagree": 0}, "on_each_pair's_order": {"agree": 8, "disagree": 0, "too_close_to_tell": 2}}, "RPBE against r²SCAN+rVV10": {"on_each_member's_sign": {"agree": 5, "disagree": 0}, "on_each_pair's_order": {"agree": 8, "disagree": 0, "too_close_to_tell": 2}, "mean_difference": 0.04, "mean_absolute_difference_as_percent_of_the_mean_size": 10.7, "mean_absolute_difference_in_changes_between_members_as_percent_of_their_mean_size": 11.1}, "rev-vdW-DF2 against r²SCAN+rVV10": {"on_each_member's_sign": {"agree": 5, "disagree": 0}, "on_each_pair's_order": {"agree": 8, "disagree": 0, "too_close_to_tell": 2}, "mean_difference": -0.004, "mean_absolute_difference_as_percent_of_the_mean_size": 2.1, "mean_absolute_difference_in_changes_between_members_as_percent_of_their_mean_size": 4.6}, "HSE06 against r²SCAN+rVV10": {"on_each_member's_sign": {"agree": 5, "disagree": 0}, "on_each_pair's_order": {"agree": 8, "disagree": 0, "too_close_to_tell": 2}, "mean_difference": -0.046, "mean_absolute_difference_as_percent_of_the_mean_size": 12.3, "mean_absolute_difference_in_changes_between_members_as_percent_of_their_mean_size": 17.6}}}, {"quantity": "the energy to take off H₂O(g), in eV", "methods_and_checks": ["r²SCAN+rVV10. Each value is one local removal from the lowest structure that a search found, with ligands from within 5 Å. What stays behind was only relaxed, so a value is an upper bound, and can jump by several eV between members with the atom that was within reach and how well its hole heals. All the methods share those structures, so their agreement doesn't make such a jump a trend in etching. None has been checked against a measurement. RPBE, rev-vdW-DF2 and HSE06 are single points on the r²SCAN+rVV10 structures and lattice, and of those only rev-vdW-DF2 has dispersion. The cell keeps the untreated lattice, so a modified layer can be strained. Energies have no zero-point, thermal or spin–orbit terms, and none is a barrier."], "members": [{"member": "0.8 per nm²", "note": "Bonds cut: 1 Ta–O. It had 2 of its 2 ligands already.", "r²SCAN+rVV10": 0.92, "RPBE": 0.34, "rev-vdW-DF2": 0.78, "HSE06": 0.66}, {"member": "1.6 per nm²", "note": "Bonds cut: none. It had 2 of its 2 ligands already.", "r²SCAN+rVV10": 0.97, "RPBE": 0.49, "rev-vdW-DF2": 0.89, "HSE06": 0.77}, {"member": "3.1 per nm²", "note": "Bonds cut: none. It had 2 of its 2 ligands already.", "r²SCAN+rVV10": 0.85, "RPBE": 0.44, "rev-vdW-DF2": 0.78, "HSE06": 0.67}, {"member": "4.7 per nm²", "note": "Bonds cut: none. It had 2 of its 2 ligands already.", "r²SCAN+rVV10": 0.83, "RPBE": 0.31, "rev-vdW-DF2": 0.76, "HSE06": 0.63}, {"member": "6.3 per nm²", "note": "Bonds cut: none. It had 2 of its 2 ligands already.", "r²SCAN+rVV10": 0.78, "RPBE": 0.4, "rev-vdW-DF2": 0.75, "HSE06": 0.62}], "agreement": {"margin": 0.03, "all methods": {"on_each_member's_sign": {"agree": 5, "disagree": 0}, "on_each_pair's_order": {"agree": 4, "disagree": 3, "too_close_to_tell": 3}}, "RPBE against r²SCAN+rVV10": {"on_each_member's_sign": {"agree": 5, "disagree": 0}, "on_each_pair's_order": {"agree": 5, "disagree": 3, "too_close_to_tell": 2}, "mean_difference": -0.474, "mean_absolute_difference_as_percent_of_the_mean_size": 54.5, "mean_absolute_difference_in_changes_between_members_as_percent_of_their_mean_size": 108.5}, "rev-vdW-DF2 against r²SCAN+rVV10": {"on_each_member's_sign": {"agree": 5, "disagree": 0}, "on_each_pair's_order": {"agree": 4, "disagree": 0, "too_close_to_tell": 6}, "mean_difference": -0.078, "mean_absolute_difference_as_percent_of_the_mean_size": 9.0, "mean_absolute_difference_in_changes_between_members_as_percent_of_their_mean_size": 48.9}, "HSE06 against r²SCAN+rVV10": {"on_each_member's_sign": {"agree": 5, "disagree": 0}, "on_each_pair's_order": {"agree": 6, "disagree": 0, "too_close_to_tell": 4}, "mean_difference": -0.2, "mean_absolute_difference_as_percent_of_the_mean_size": 23.0, "mean_absolute_difference_in_changes_between_members_as_percent_of_their_mean_size": 46.8}}}, {"quantity": "the energy to take off TaCl₅(g), in eV", "methods_and_checks": ["r²SCAN+rVV10. Each value is one local removal from the lowest structure that a search found, with ligands from within 5 Å. What stays behind was only relaxed, so a value is an upper bound, and can jump by several eV between members with the atom that was within reach and how well its hole heals. All the methods share those structures, so their agreement doesn't make such a jump a trend in etching. None has been checked against a measurement. RPBE, rev-vdW-DF2 and HSE06 are single points on the r²SCAN+rVV10 structures and lattice, and of those only rev-vdW-DF2 has dispersion. The cell keeps the untreated lattice, so a modified layer can be strained. Energies have no zero-point, thermal or spin–orbit terms, and none is a barrier."], "members": [{"member": "4.7 per nm²", "note": "Bonds cut: 4 Ta–O and 4 Ta–Cl. It had 2 of its 5 ligands, and took 3 from other atoms.", "r²SCAN+rVV10": 6.21, "RPBE": 3.18, "rev-vdW-DF2": 5.49, "HSE06": 4.8}, {"member": "6.3 per nm²", "note": "Bonds cut: 2 Ta–Cl and 4 Ta–O. It had 2 of its 5 ligands, and took 3 from other atoms.", "r²SCAN+rVV10": 4.11, "RPBE": 1.31, "rev-vdW-DF2": 3.52, "HSE06": 2.75}], "agreement": {"margin": 0.03, "all methods": {"on_each_member's_sign": {"agree": 2, "disagree": 0}, "on_each_pair's_order": {"agree": 1, "disagree": 0}}, "RPBE against r²SCAN+rVV10": {"on_each_member's_sign": {"agree": 2, "disagree": 0}, "on_each_pair's_order": {"agree": 1, "disagree": 0}, "mean_difference": -2.92, "mean_absolute_difference_as_percent_of_the_mean_size": 56.5, "mean_absolute_difference_in_changes_between_members_as_percent_of_their_mean_size": 11.0}, "rev-vdW-DF2 against r²SCAN+rVV10": {"on_each_member's_sign": {"agree": 2, "disagree": 0}, "on_each_pair's_order": {"agree": 1, "disagree": 0}, "mean_difference": -0.655, "mean_absolute_difference_as_percent_of_the_mean_size": 12.7, "mean_absolute_difference_in_changes_between_members_as_percent_of_their_mean_size": 6.2}, "HSE06 against r²SCAN+rVV10": {"on_each_member's_sign": {"agree": 2, "disagree": 0}, "on_each_pair's_order": {"agree": 1, "disagree": 0}, "mean_difference": -1.39, "mean_absolute_difference_as_percent_of_the_mean_size": 26.8, "mean_absolute_difference_in_changes_between_members_as_percent_of_their_mean_size": 2.4}}}]}